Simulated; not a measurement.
{"reaction": "IrCl(CO)3 + HI → IrHClI(CO)3", "what": "Oxidative addition in the gas: the metal inserts into the I–H bond of HI.", "about": "One reaction of two uncharged molecules in the gas. The first is a precursor for atomic layer or chemical vapour deposition, a fragment of one or the product of its earlier exchanges, and the other a co-reactant, etchant, by-product or radical that it may meet. Such reactions run where doses overlap, and are only analogues of those on a surface. The reaction was listed by rule, so the same pair may react faster in another way, and its molecules may never have been made. Each is taken as a monomer, though some, such as BH3 and many of Al's, dimerise. Formulas show which atoms are joined, and no multiple bonds.", "method": {"program": "PySCF 2.15.1, in Gaussian basis sets with density fitting. Elements beyond Kr have scalar-relativistic core potentials, and lighter ones no relativity.", "search": "The learned potential OrbMol-v2 searched each molecule's shapes, conformers and spins. It sought the path from random guesses with the bonds half made, and by drawing the free molecules together, and followed each saddle down on both sides. Isomers of one complex are taken to interconvert freely.", "structures": "The lowest few forms of each molecule and the lowest path's saddles were relaxed in ωB97X-D3(BJ), in def2-TZVP with def2-SVP on C and H. So were that path's intermediates, and the reactants' complex and the deepest one where the potential binds them by over 34 kJ/mol, in one whole spin. That functional also gave the harmonic vibrations (by finite differences), the dipoles, the Mayer bond orders and the Hirshfeld charges, whose free atoms are spherical, spin-restricted Hartree–Fock ones.", "energies": "Single points on those structures in def2-TZVPD, with no counterpoise correction. ωB97M-V is the main method, and each molecule has the spin that is lowest in it. Open shells are unrestricted, and so is a singlet saddle, pair's complex or molecule with a partly filled d shell, where ωB97X-D3(BJ) finds that lower. Those states were tested for stability only in that functional, from which the others start. The d⁰ molecules of Cr, Ru and Os were tested too, unless a doubt says otherwise, but are taken as open shells only where all four functionals prefer that by 8 kJ/mol or more, since exact exchange favours it. Other singlet molecules are restricted and untested. r²SCAN has no exact exchange, and usually puts barriers too low. Spin–orbit coupling is left out, but for the levels of free O, OH and halogen atoms, which are from separate first-order PBE0 runs in our DFT code.", "CCSD(T)": "On restricted Hartree–Fock orbitals with a frozen core, in def2-TZVPP, plus MP2's change on going to def2-QZVPP. It isn't extrapolated to a complete basis. Transition metals' outer s and p shells, and the d shells of Ga to Br and In to I, are correlated in these valence bases with no counterpoise correction, which overbinds their saddles and complexes (by up to 26 kJ/mol, or 39%, in a few tests in MP2).", "thermal_terms": "Ideal gases at 1 bar, of rigid rotors with unscaled harmonic vibrations, each in one conformer. The entropy of modes under about 100 cm⁻¹ is damped by Grimme's formula. All the methods share these terms.", "rates": "Transition-state theory from the free reactants over each saddle, with Eckart's tunnelling. That is in series with their meeting, as hard spheres 5 Å across, and with the products' parting, by detailed balance with such a meeting (or for a single product, with its falling apart at kT/h). They're forward rates, in the limit of high pressure, with any complex in a steady state. An error of 10 kJ/mol changes one eightfold at 300 °C. The shared entropies' error can be tenfold too, and isn't in the spread."}, "known_errors": ["Against measurements on small molecules, ωB97M-V missed three of our five marks. Its reaction enthalpies are off by 7 kJ/mol on average (8%) in 27 cases with no transition metal, which passed, and by 20 (24%) in 14 with one, which missed. Its 16 rates of abstraction are off threefold on average, which passed. Its 12 other rates are off twentyfold, and their changes between like cases by 106%, which missed. The worst are its only two of transition metals: Ti(NMe2)4 with NH3 is ten million times too slow, for no known reason, and Fe(CO)4 with H2, which changes spin, 20,000 times too fast. Its 20 activation energies are off by 7 kJ/mol (42%), which missed. In that order CCSD(T), which lacks that Ti case, is off by 6%, 16%, elevenfold, eightfold and 21%. Four more cases have no calculated rate. Nearly all the rates are of silanes and germanes, and none is of Mo, W, Ru, Rh or Ir, nor of an exchange between centres, a silylation, an addition to an oxo or a transfer of O.", "In 47 random cases with a rate, most of them small, a separate search from other random starts gave one over ten times higher in 1 (2%), by 300,000 times, and over ten times lower in 2.", "DFT refines only the potential's lowest saddle for a stage, unless that fails. "], "molecules": {"IrCl(CO)3": {"spin": "singlet", "charges_e": ["Ir -0.00"], "dipole_D": 2.78, "symmetry_number": 2}, "HI": {"spin": "singlet", "reacting_bonds": ["I–H 1.61 Å, order 0.99"], "charges_e": ["I -0.06"], "dipole_D": 0.51, "symmetry_number": 1}, "IrHClI(CO)3": {"spin": "singlet", "reacting_bonds": ["Ir–I 2.72 Å, order 0.56", "Ir–H 1.60 Å, order 0.76"], "charges_e": ["Ir +0.12"], "dipole_D": 4.92, "symmetry_number": 1}}, "the_parted_bond_in_the_product": "I–H 4.31 Å, order 0.13", "reaction_enthalpy_at_298_K_kJ_mol": {"ωB97M-V": -72.6, "PW6B95-D3(BJ)": -58.9, "PBE0-D3(BJ)": -69.9, "r²SCAN-D4": -67.2, "CCSD(T)": -72.7, "range": "13.8 kJ/mol, 20% of their mean size", "signs": "agree"}, "of_which_zero_point_kJ_mol": 12.2, "reaction_entropy_at_298_K_J_mol_K": -152.2, "ωB97M-V_reaction_free_energy_at_1_bar_kJ_mol": {"100 °C": -15.4, "200 °C": 0.4, "300 °C": 16.1, "400 °C": 31.8}, "paths": [{"whole_spin": "singlet", "tries": 192, "path": "The lowest found. A lower one may exist.", "stages": [{"saddle_between": "the reactants' complex and the product, by descents in DFT", "imaginary_mode_cm-1": "116i", "enthalpy_over_the_free_reactants_at_298_K_kJ_mol": {"ωB97M-V": 28.6, "PW6B95-D3(BJ)": 25.6, "PBE0-D3(BJ)": 12.5, "r²SCAN-D4": 6.9, "CCSD(T)": 18.4, "range": "21.7 kJ/mol, 118% of their mean size", "signs": "agree"}, "of_which_zero_point_kJ_mol": 4.1, "entropy_at_298_K_J_mol_K": -155.4, "parting": ["I–H 1.84 Å, order 0.58"], "forming": ["Ir–I 2.96 Å, order 0.33", "Ir–H 1.70 Å, order 0.41"], "charge_on_the_first_reactants_atoms_e": 0.1, "structure_Å": "Ir 0.00 0.00 0.00; C -1.77 0.06 0.83; O -2.77 0.06 1.36; C -0.70 0.16 -1.73; O -1.13 0.23 -2.79; C 1.80 -0.41 -0.65; O 2.85 -0.67 -0.98; Cl 0.57 -1.43 1.82; I 0.97 2.29 1.61; H 0.24 1.69 0.03"}]}], "rates": {"°C": [100, 200, 300, 400], "log10_rate_constant_cm3_per_molecule_and_s": {"ωB97M-V": [-18.6, -17.6, -17.0, -16.5], "PW6B95-D3(BJ)": [-18.2, -17.3, -16.7, -16.2], "PBE0-D3(BJ)": [-16.3, -15.8, -15.5, -15.2], "r²SCAN-D4": [-15.5, -15.2, -15.0, -14.8], "CCSD(T)": [-17.2, -16.5, -16.0, -15.7], "range": [3.1, 2.4, 2.0, 1.7]}, "ωB97M-V_log10_chance_per_collision": [-8.9, -8.0, -7.4, -7.0], "ωB97M-V_limited_at_300_°C_by": "a saddle", "ωB97M-V_tunnelling_factor_at_the_highest_saddle": [1.0, 1.0, 1.0, 1.0]}, "doubts": ["A single product has to lose its energy in collisions, so at a reactor's low pressure the rate can be far lower, or the product may fall apart in another way.", "Some of these results are doubtful; see the notes after them."], "notes_on_the_results": {"doubts": ["The product's values are for its lowest isomer, whose new ligands are 178° apart. The path may end in a higher isomer that has them side by side, and no way between the two was sought."]}, "run_times": ["search over shapes, conformers and spins, with the learned potential OrbMol-v2, 3 runs (2 to 10 atoms): 7 to 64 s each on 4 vCPUs (AMD EPYC, Intel Xeon).", "ωB97X-D3(BJ) relaxations and vibrations, and single points in four functionals, in PySCF (8 atoms): 3,676 s on 16 vCPUs (Intel Xeon).", "ωB97X-D3(BJ) relaxations and vibrations, and single points in four functionals, in PySCF (2 atoms): 11 s on 4 vCPUs (AMD EPYC).", "ωB97X-D3(BJ) relaxations and vibrations, and single points in four functionals, in PySCF (10 atoms): 1,882 s on 8 vCPUs (AMD EPYC).", "search for a reaction's path, with the learned potential OrbMol-v2, 2 runs (10 atoms): 187 to 358 s each on 16 vCPUs (AMD EPYC).", "ωB97X-D3(BJ) saddle search and vibrations, and single points in four functionals, in PySCF (10 atoms): 2,421 s on 8 vCPUs (Intel Xeon).", "CCSD(T) in a triple-zeta basis, and MP2 in that and a quadruple-zeta one, in PySCF, 2 runs (10 atoms): 2,565 to 2,690 s each on 32 vCPUs (AMD EPYC, Intel Xeon).", "CCSD(T) in a triple-zeta basis, and MP2 in that and a quadruple-zeta one, in PySCF (8 atoms): 1,254 s on 16 vCPUs (AMD EPYC).", "CCSD(T) in a triple-zeta basis, and MP2 in that and a quadruple-zeta one, in PySCF (2 atoms): 5 s on 4 vCPUs (AMD EPYC)."]}